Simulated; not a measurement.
{"property": "migration barrier, by several methods", "host": "C", "host_structure": "diamond-cubic", "defect": "interstitial He", "charge": 0, "unpaired_electrons": 0, "definition": "The highest point of the lowest path that was found on which the guest can travel without end in at least one direction, counted from the defect's lowest form (a form is a relaxed local minimum), at a fixed charge and spin. As for diffusion in equilibrium, the path needn't pass through that form, though a guest that starts there has to get out of it first. The guest may take a host atom's site while that atom stays beside it (within 3.3 Å for the lowest form, unless the path has a lower one, and about 4.7 Å on the way, or 0.3 Å more in the larger cell). It leaves out the energy to form the defect, and any trapping at others. That path is r²SCAN's, for travel in all three dimensions. Only this charge was tried. It needn't be the stable one at a given Fermi level.", "in_every_method": "The structures are r²SCAN's, in fixed supercells on the host's r²SCAN lattice, and the other methods' values are at those. A method shares the doubts of those that it builds on. There is no zero-point, thermal or spin–orbit term, and the two functionals have no added dispersion term. The values are for supercells with no spin polarisation, and a state with opposite moments on two parts of the defect can be lower.", "check_against_measurements": "The measured barriers were of guests and vacancies, mostly in silicon, all under 2.1 eV, and none of a halogen. RPA+ and CCSD(T) came no nearer than r²SCAN. The search can miss a lower form or path, which no later method would mend, and a measured barrier can include trapping or be along a harder direction.", "methods": [{"method": "r²SCAN", "program": "dft", "how": "Plane-wave PAW DFT, on the host's r²SCAN lattice, with the supercell fixed and all atoms free. Forms were relaxed from many starts and joined by climbing-image elastic bands, in r²SCAN at 420 eV, in 128 sites with one mean-value k-point. The search then went on from its low forms and hops in 432 sites with the Γ point. In all it took 33 relaxations and 15 bands in r²SCAN. r²SCAN's barrier is from single points on the deciding structures, at 520 eV with one mean-value k-point. Those runs were made earlier, and aren't among the times below.", "known_error": "It missed 20 measured barriers in covalent semiconductors by 0.11 eV on average (at worst 0.75 too low).", "barrier_eV": 2.25}, {"method": "HSE06", "program": "dft", "how": "r²SCAN's value, plus the change from r²SCAN to HSE06 in self-consistent single points, in 128 sites at 520 eV with one mean-value k-point.", "known_error": "It missed 20 measured barriers in covalent semiconductors by 0.14 eV on average (at worst 0.76 too low).", "barrier_eV": 2.29}, {"method": "RPA+ on r²SCAN's orbitals", "program": "dft", "how": "r²SCAN's value, plus the change from r²SCAN to exact exchange with random-phase correlation and a local short-range correction, evaluated once on r²SCAN's orbitals. That is for the whole cell of 128 sites at 500 eV, without the cores' correlation, at the one k-point (½, ½, 0).", "known_error": "It missed 19 measured barriers in covalent semiconductors by 0.11 eV on average (at worst 0.78 too low). Another k-point moved its change by up to 0.24 eV in a test with a small gap, and by 0.03 or less in four others.", "barrier_eV": 2.27, "each_run_with_its_scf": ["17.8 minutes on 32 vCPUs, with 23 GiB", "17.3 minutes on 32 vCPUs, with 23 GiB"]}, {"method": "RPA+ on HSE06's orbitals", "program": "dft", "how": "HSE06's value, plus the change from HSE06 to exact exchange with random-phase correlation and a local short-range correction, evaluated once on HSE06's orbitals. That is for the whole cell of 128 sites at 500 eV, without the cores' correlation, at the one k-point (½, ½, 0).", "known_error": "It missed 20 measured barriers in covalent semiconductors by 0.11 eV on average (at worst 0.77 too low). Other k-points moved its change by up to 0.05 eV in five hops in Si and Ge.", "barrier_eV": 2.28, "each_run_with_its_scf": ["19.4 minutes on 32 vCPUs, with 29 GiB", "19.7 minutes on 32 vCPUs, with 29 GiB"]}, {"method": "CCSD(T) embedded in RPA+", "program": "dft", "how": "The value in RPA+ on HSE06's orbitals, plus the change when coupled cluster with singles, doubles and perturbative triples replaces it for 58 electrons on and around 1 He and 10 C, in the same cell and at the same k-point. It keeps about 8 to 11 virtual natural orbitals for each occupied one, with an MP2 correction for more. The rest of the crystal stays in RPA+.", "known_error": "It missed 20 measured barriers in covalent semiconductors by 0.11 eV on average (at worst 0.73 too low). A larger region or more virtual orbitals moved it by up to 0.03 eV in five simple closed-shell hops.", "barrier_eV": 2.3, "each_run_with_its_scf_and_rpa": ["42.0 minutes on 32 vCPUs, with 34 GiB", "42.5 minutes on 32 vCPUs, with 34 GiB"]}], "warnings_in_those_runs": {"correlation_precision": "With these settings, the correlated method runs partly below double precision."}, "structures": {"about": "r²SCAN's places in the smaller cell, in Å, of the atoms near the change, at the minimum and then at the saddle, where like atoms are paired by nearness. The saddle needn't lie beside the minimum, so the arrows needn't show a single hop, and an atom's periodic image may be nearer to the guest than the place that is shown. A star marks CCSD(T)'s region.", "unit_cell_ang": [[3.56, 0.0, 0.0], [0.0, 3.56, 0.0], [0.0, 0.0, 3.56]], "supercell_ang": [[0.0, 7.12, 7.12], [7.12, 0.0, 7.12], [7.12, 7.12, 0.0]], "atoms": ["He* 0.00 0.00 0.00 → 0.44 0.44 -0.44", "C* 0.00 0.00 -1.82 → -0.04 -0.04 -1.86", "C* -0.92 0.92 -0.92 → -0.98 0.93 -0.93", "C* 0.92 0.92 0.92 → 0.93 0.93 0.98", "C* 1.82 0.00 0.00 → 1.87 -0.04 0.05", "C* 0.92 -0.92 -0.92 → 0.93 -0.98 -0.93", "C* 0.00 1.82 0.00 → -0.04 1.87 0.05", "C* -0.92 -0.92 0.92 → -0.87 -0.87 0.87", "C* 0.00 -1.82 0.00 → 0.02 -1.79 -0.01", "C* -1.82 0.00 0.00 → -1.79 0.02 -0.01", "C* 0.00 0.00 1.82 → 0.02 0.02 1.79", "C 1.78 1.78 -1.78 → 1.76 1.76 -1.75", "C 2.68 0.89 -0.89 → 2.68 0.87 -0.87", "C 0.89 2.68 -0.89 → 0.87 2.68 -0.87", "C 0.89 0.89 -2.68 → 0.87 0.87 -2.68", "C -0.89 -0.89 -2.68 → -0.91 -0.91 -2.70", "C -0.89 -2.68 -0.89 → -0.89 -2.67 -0.89", "C -2.68 -0.89 -0.89 → -2.67 -0.89 -0.89", "C 2.68 -0.89 0.89 → 2.71 -0.91 0.91", "C 0.89 -2.68 0.89 → 0.90 -2.67 0.89", "C -0.89 2.68 0.89 → -0.91 2.71 0.91", "C -2.68 0.89 0.89 → -2.67 0.90 0.89", "C 1.79 1.79 1.80 → 1.80 1.80 1.82", "C 0.89 -0.89 2.68 → 0.90 -0.89 2.68", "C -1.79 1.79 -1.79 → -1.82 1.80 -1.79", "C -0.89 0.89 2.68 → -0.89 0.90 2.68", "C 1.79 -1.79 -1.79 → 1.80 -1.82 -1.79", "C -1.78 -1.78 -1.78 → -1.79 -1.79 -1.78", "C 1.78 -1.78 1.78 → 1.79 -1.79 1.79", "C -1.78 1.78 1.78 → -1.79 1.79 1.79", "C -1.79 -1.79 1.80 → -1.77 -1.77 1.77"]}, "run_times": ["r²SCAN single point, in the DFT code, 2 runs (129 atoms): 8 to 9 s each on 16 vCPUs (AMD EPYC).", "HSE06 single point, in the DFT code, 2 runs (129 atoms): 41 to 46 s each on 16 vCPUs (AMD EPYC).", "RPA+ single point on r²SCAN's orbitals, in the DFT code, 2 runs (129 atoms): 1,041 to 1,071 s each on 32 vCPUs (AMD EPYC).", "RPA+ single point on HSE06's orbitals, in the DFT code, 2 runs (129 atoms): 1,168 to 1,182 s each on 32 vCPUs (AMD EPYC).", "CCSD(T) within RPA+ single point on HSE06's orbitals, in the DFT code, 2 runs (129 atoms): 2,519 to 2,550 s each on 32 vCPUs (AMD EPYC)."]}